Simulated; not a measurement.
{"reaction": "Si(CH3)3(NHSi(CH3)3) + Si(O)(OSiH3)2 → Si(CH3)3(NHSi(OSiH3)2(OSi(CH3)3))", "site": "Si(O)(OSiH3)2 stands for a silanone, which is an Si=O. The surface is silica.", "what": "Addition across Si=O. It breaks Si–N, and makes Si–O and Si–N.", "about": "In area-selective deposition, unwanted growth often starts at a few sites or flaws of the surface that should stay bare. This is one first reaction at such a site, of a precursor, a fragment of one, an inhibitor, a co-reactant or a by-product. The second reactant is a small molecule that stands for one site of a surface, and its other groups only cap the bonds that would go on into the solid. It's free in the gas, so it lacks the solid's stiffness, crowding and neighbouring sites, and a cap that bends round and binds can set a value or a trend. Each molecule is taken as a monomer, though some dimerise, as many of Al's do. The entropies and rates are those of two free molecules, so they don't give a chance of sticking to a surface. The reaction was listed by rule, so the same pair may react faster in another way, and its molecules may never have been made. A complex may be held by a cap, and needn't be the lowest. Formulas show which atoms were joined at the start, and no multiple bonds.", "method": {"program": "PySCF 2.15.1, in Gaussian basis sets with density fitting. Elements beyond Kr have scalar-relativistic core potentials, and lighter ones no relativity.", "search": "The learned potential OrbMol-v2 searched each molecule's shapes, conformers and spins. It sought the path from random guesses with the bonds half made, and by drawing the free molecules together, and followed each saddle down on both sides. Isomers of one complex are taken to interconvert freely.", "structures": "The lowest few forms of each molecule and the lowest path's saddles were relaxed in ωB97X-D3(BJ), in def2-TZVP with def2-SVP on C and H. So were that path's intermediates, and the reactants' complex and the deepest one where the potential binds them by over 34 kJ/mol, in one whole spin. That functional also gave the harmonic vibrations (by finite differences), the dipoles, the Mayer bond orders and the Hirshfeld charges, whose free atoms are spherical, spin-restricted Hartree–Fock ones.", "energies": "Single points on those structures in def2-TZVPD, with no counterpoise correction. ωB97M-V is the main method, and each molecule has the spin that is lowest in it. Open shells are unrestricted, and so is a singlet saddle, pair's complex or molecule with a partly filled d shell, where ωB97X-D3(BJ) finds that lower. Those states were tested for stability only in that functional, from which the others start. The d⁰ molecules of Cr, Ru and Os were tested too, unless a doubt says otherwise, but are taken as open shells only where all four functionals prefer that by 8 kJ/mol or more, since exact exchange favours it. Other singlet molecules are restricted and untested. r²SCAN has no exact exchange, and usually puts barriers too low. Spin–orbit coupling is left out, but for the levels of free O, OH and halogen atoms, which are from separate first-order PBE0 runs in our DFT code.", "thermal_terms": "Ideal gases at 1 bar, of rigid rotors with unscaled harmonic vibrations, each in one conformer. The entropy of modes under about 100 cm⁻¹ is damped by Grimme's formula. All the methods share these terms.", "rates": "Transition-state theory from the free reactants over each saddle, with Eckart's tunnelling. That is in series with their meeting, as hard spheres 5 Å across, and with the products' parting, by detailed balance with such a meeting (or for a single product, with its falling apart at kT/h). They're forward rates, in the limit of high pressure, with any complex in a steady state. An error of 10 kJ/mol changes one eightfold at 300 °C. The shared entropies' error can be tenfold too, and isn't in the spread."}, "known_errors": ["Against measurements on small molecules, ωB97M-V missed three of our five marks. Its reaction enthalpies are off by 7 kJ/mol on average (8%) in 27 cases with no transition metal, which passed, and by 20 (24%) in 14 with one, which missed. Its 16 rates of abstraction are off threefold on average, which passed. Its 12 other rates are off twentyfold, and their changes between like cases by 106%, which missed. The worst are its only two of transition metals: Ti(NMe2)4 with NH3 is ten million times too slow, for no known reason, and Fe(CO)4 with H2, which changes spin, 20,000 times too fast. Its 20 activation energies are off by 7 kJ/mol (42%), which missed. In that order CCSD(T), which lacks that Ti case, is off by 6%, 16%, elevenfold, eightfold and 21%. Four more cases have no calculated rate. Nearly all the rates are of silanes and germanes, and none is of Mo, W, Ru, Rh or Ir, nor of an exchange between centres, a silylation, an addition to an oxo or a transfer of O.", "In 47 random cases with a rate, most of them small, a separate search from other random starts gave one over ten times higher in 1 (2%), by 300,000 times, and over ten times lower in 2.", "DFT refines only the potential's lowest saddle for a stage, unless that fails. ", "No site's model was checked against a measurement on a surface. So a small difference between two sites may be chance."], "molecules": {"Si(CH3)3(NHSi(CH3)3)": {"spin": "singlet", "reacting_bonds": ["Si–N 1.73 Å, order 1.08"], "charges_e": ["Si +0.42"], "dipole_D": 0.46, "symmetry_number": 2}, "Si(O)(OSiH3)2": {"spin": "singlet", "dipole_D": 2.97, "symmetry_number": 2}, "Si(CH3)3(NHSi(OSiH3)2(OSi(CH3)3))": {"spin": "singlet", "reacting_bonds": ["Si–O 1.66 Å, order 1.04", "Si–N 1.70 Å, order 1.21"], "charges_e": ["Si +0.46", "Si +0.57"], "dipole_D": 1.17, "symmetry_number": 1}}, "the_parted_bond_in_the_product": "Si–N 4.30 Å, order 0.00", "reaction_enthalpy_at_298_K_kJ_mol": {"ωB97M-V": -338.8, "PW6B95-D3(BJ)": -337.6, "PBE0-D3(BJ)": -341.6, "r²SCAN-D4": -336.4, "range": "5.2 kJ/mol, 2% of their mean size", "signs": "agree"}, "of_which_zero_point_kJ_mol": 7.9, "reaction_entropy_at_298_K_J_mol_K": -196.7, "ωB97M-V_reaction_free_energy_at_1_bar_kJ_mol": {"100 °C": -264.6, "200 °C": -243.8, "300 °C": -223.1, "400 °C": -202.4}, "paths": [{"whole_spin": "singlet", "tries": 88, "path": "The lowest found. A lower one may exist.", "stages": [{"no_barrier": "On the potential the free reactants can fall together into the product with no barrier. ωB97X-D3(BJ) single points at 23 places on that approach, from +7 to -354 kJ/mol over those molecules in their lowest spins, show none over 4 kJ/mol, though one between two of them wouldn't show, and that functional and basis tend to bind more than ωB97M-V does."}], "lowest_complexes_found": [{"what": "the reactants' complex", "enthalpy_over_the_free_reactants_at_298_K_kJ_mol": {"ωB97M-V": -151.5, "PW6B95-D3(BJ)": -152.4, "PBE0-D3(BJ)": -155.6, "r²SCAN-D4": -147.8, "range": "7.8 kJ/mol, 5% of their mean size", "signs": "agree"}, "entropy_at_298_K_J_mol_K": -215.4, "parting": ["Si–N 1.85 Å, order 0.79"], "forming": ["Si–O 3.06 Å, order 0.06", "Si–N 1.88 Å, order 0.73"], "charge_on_the_first_reactants_atoms_e": 0.41}]}], "rates": {"no_saddle": "The methods enter only by the reaction's free energy, so their agreement says nothing of the rate's error.", "°C": [100, 200, 300, 400], "log10_rate_constant_cm3_per_molecule_and_s": {"hard spheres": [-9.6, -9.5, -9.5, -9.5]}, "ωB97M-V_log10_chance_per_collision": [0.0, 0.0, 0.0, 0.0], "ωB97M-V_limited_at_300_°C_by": "the reactants' meeting, so this is only a ceiling, and the need to line up can make the real rate far lower"}, "run_times": ["search over shapes, conformers and spins, with the learned potential OrbMol-v2, 2 runs (28 to 40 atoms): 100 to 261 s each on 16 vCPUs (AMD EPYC).", "ωB97X-D3(BJ) relaxations and vibrations, and single points in four functionals, in PySCF, 2 runs (12 to 28 atoms): 532 to 2,268 s each on 8 vCPUs (AMD EPYC).", "search over shapes, conformers and spins, with the learned potential OrbMol-v2 (12 atoms): 47 s on 4 vCPUs (AMD EPYC).", "ωB97X-D3(BJ) relaxations and vibrations, and single points in four functionals, in PySCF (40 atoms): 7,469 s on 32 vCPUs (Intel Xeon).", "search for a reaction's path, with the learned potential OrbMol-v2 (40 atoms): 1,767 s on 16 vCPUs (AMD EPYC).", "ωB97X-D3(BJ) single points along a path, in PySCF (40 atoms): 1,315 s on 32 vCPUs (AMD EPYC).", "ωB97X-D3(BJ) relaxation of a complex, its vibrations, and single points in four functionals, in PySCF (40 atoms): 6,940 s on 32 vCPUs (AMD EPYC)."]}